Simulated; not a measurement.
{"material": "amorphous Si₇₁Sr₁₉Ta₁₀ oxynitride with 33% N", "family": "silicate, aluminate and oxynitride glasses", "design": {"Al": 0, "Mg": 0, "Sr": 19, "La": 0, "Y": 0, "Sc": 0, "Ta": 10, "Ti": 0, "nitrogen": 33}, "nominal_atomic_percent": {"Si": 27.34, "Sr": 7.32, "Ta": 3.85, "O": 41.2, "N": 20.29}, "method": "One small cell of this glass, which a learned potential quenched from the melt. r²SCAN in the DFT code relaxed the atoms without spin, in a cell whose volume the potential had set, and HSE06 was run on the result. A gap lies between a cell's highest filled and lowest empty levels at Γ, so tail and defect states count. The formation energy is from the elements' crystals and O₂ and N₂ molecules, with no correction. The quench is many orders of magnitude faster than any real melt's, and the glass has no hydrogen or pores, so a deposited film may be denser or lighter. This composition may crystallise, unmix or lose nitrogen when it is really melted.", "check_against_measurements": "None of these values has been checked against measurements.", "atoms_in_the_cell": {"N": 17, "O": 34, "Si": 23, "Sr": 6, "Ta": 3}, "shows_crystalline_order": false, "formation_energy_ev_per_atom": -2.28, "r2scan_gap_ev": 2.215, "hse06_gap_ev": 3.127, "relaxation": {"converged": true, "steps": 9, "energy_change_ev": -0.251, "largest_force_left_ev_per_angstrom": 0.046}, "structure_from_the_learned_potential": {"cubic_cell_side_angstrom": 10.509, "positions_angstrom": {"N": [[0.179, 8.8, 3.237], [1.126, 8.041, 0.338], [9.135, 6.938, 9.872], [8.803, 0.405, 4.249], [3.414, 9.864, 10.485], [9.245, 4.941, 7.928], [5.158, 8.322, 8.863], [8.005, 8.225, 4.207], [3.976, 3.203, 8.228], [1.583, 3.86, 7.882], [6.591, 4.797, 3.48], [8.909, 3.176, 3.367], [8.064, 4.494, 0.015], [5.905, 10.171, 0.525], [2.572, 3.272, 0.6], [0.085, 6.237, 1.787], [0.225, 2.299, 4.869]], "O": [[5.597, 4.937, 0.914], [4.132, 9.358, 2.636], [6.031, 2.744, 9.766], [1.881, 0.104, 4.598], [6.887, 7.722, 6.561], [10.246, 5.068, 5.019], [6.797, 2.735, 1.723], [8.431, 3.096, 5.929], [2.689, 1.913, 6.083], [2.722, 8.309, 4.737], [10.152, 2.535, 9.109], [4.663, 6.595, 2.917], [8.734, 0.748, 7.387], [2.361, 2.482, 3.396], [0.438, 8.756, 5.977], [0.719, 5.055, 9.855], [2.437, 7.355, 2.637], [0.737, 10.284, 9.321], [4.018, 4.046, 2.711], [3.381, 4.38, 5.744], [6.213, 2.15, 7.054], [4.56, 6.622, 7.32], [6.869, 6.041, 8.51], [6.562, 2.202, 4.382], [4.937, 0.555, 8.523], [8.496, 1.185, 0.233], [8.303, 9.49, 1.842], [5.125, 8.299, 4.67], [3.369, 6.039, 9.57], [8.23, 9.674, 9.599], [0.052, 1.281, 2.22], [2.503, 8.365, 8.503], [4.109, 1.356, 1.871], [6.491, 10.156, 5.734]], "Si": [[1.218, 9.077, 4.645], [7.661, 10.269, 0.525], [6.038, 7.242, 7.858], [9.767, 1.626, 3.525], [3.274, 2.727, 2.042], [2.878, 3.377, 6.875], [9.617, 3.611, 4.925], [3.738, 7.296, 8.616], [4.345, 10.338, 1.397], [7.186, 3.226, 3.246], [3.858, 7.969, 3.48], [5.242, 5.122, 2.529], [0.944, 7.704, 2.058], [6.658, 3.73, 0.411], [1.771, 1.718, 4.705], [6.66, 8.599, 5.12], [8.96, 9.381, 3.41], [4.947, 9.838, 9.628], [5.335, 2.18, 8.42], [0.0, 4.059, 8.476], [8.35, 5.579, 9.244], [0.082, 6.585, 0.078], [1.902, 9.199, 9.867]], "Sr": [[3.924, 10.029, 6.248], [8.061, 6.564, 1.978], [1.982, 5.174, 3.884], [5.905, 4.397, 5.977], [9.433, 7.003, 6.332], [10.1, 3.307, 1.009]], "Ta": [[7.655, 1.234, 5.793], [2.731, 4.228, 9.516], [9.506, 0.623, 9.115]]}}, "structure_relaxed_by_dft": {"cubic_cell_side_angstrom": 10.509, "positions_angstrom": {"N": [[0.174, 8.788, 3.231], [1.111, 8.045, 0.316], [9.148, 6.883, 9.875], [8.801, 0.418, 4.308], [3.438, 9.85, 10.496], [9.238, 4.909, 7.93], [5.18, 8.332, 8.871], [7.984, 8.237, 4.178], [3.959, 3.235, 8.195], [1.565, 3.861, 7.84], [6.565, 4.803, 3.489], [8.898, 3.181, 3.385], [8.036, 4.48, 0.038], [5.935, 10.206, 0.499], [2.598, 3.259, 0.606], [0.112, 6.231, 1.777], [0.26, 2.353, 4.832]], "O": [[5.554, 4.896, 0.922], [4.196, 9.364, 2.633], [5.981, 2.713, 9.791], [1.859, 0.091, 4.583], [6.871, 7.709, 6.544], [10.21, 5.107, 5.042], [6.776, 2.718, 1.748], [8.488, 3.037, 5.954], [2.714, 1.902, 6.056], [2.708, 8.289, 4.711], [10.169, 2.511, 9.105], [4.662, 6.594, 2.921], [8.742, 0.721, 7.393], [2.365, 2.425, 3.365], [0.466, 8.746, 5.99], [0.74, 5.024, 9.837], [2.458, 7.397, 2.57], [0.767, 10.292, 9.302], [4.003, 4.04, 2.76], [3.327, 4.39, 5.714], [6.214, 2.174, 7.088], [4.561, 6.604, 7.356], [6.881, 6.05, 8.515], [6.555, 2.225, 4.408], [4.91, 0.555, 8.508], [8.517, 1.225, 0.198], [8.309, 9.561, 1.857], [5.111, 8.282, 4.683], [3.379, 6.066, 9.62], [8.3, 9.679, 9.619], [0.021, 1.235, 2.241], [2.52, 8.363, 8.501], [4.169, 1.372, 1.861], [6.506, 10.147, 5.726]], "Si": [[1.195, 9.065, 4.638], [7.702, 10.302, 0.522], [6.047, 7.241, 7.858], [9.766, 1.633, 3.544], [3.296, 2.722, 2.057], [2.853, 3.374, 6.852], [9.625, 3.636, 4.939], [3.757, 7.302, 8.649], [4.39, 10.351, 1.388], [7.178, 3.239, 3.249], [3.851, 7.973, 3.454], [5.217, 5.116, 2.528], [0.945, 7.717, 2.036], [6.64, 3.697, 0.424], [1.776, 1.704, 4.694], [6.655, 8.598, 5.108], [8.957, 9.403, 3.422], [4.961, 9.848, 9.624], [5.296, 2.188, 8.432], [0.002, 4.042, 8.468], [8.354, 5.534, 9.247], [0.093, 6.58, 0.076], [1.903, 9.2, 9.863]], "Sr": [[3.892, 10.019, 6.189], [8.094, 6.553, 1.954], [1.897, 5.225, 3.887], [5.799, 4.424, 5.963], [9.442, 7.018, 6.416], [10.115, 3.262, 1.019]], "Ta": [[7.616, 1.276, 5.802], [2.721, 4.244, 9.54], [9.526, 0.631, 9.086]]}}, "run_times": ["a learned potential's quench at 7 K/ps in LAMMPS, 4 melts to a run, 4 runs (399 to 403 atoms): 3,871 to 4,045 s each on 4 vCPUs (AMD EPYC).", "a learned potential's quench of 6 small cells in LAMMPS (83 atoms): 432 s on 4 vCPUs (AMD EPYC).", "r²SCAN relaxation, 6 runs (78 to 83 atoms): 39 to 71 s each on 16 vCPUs (Intel Xeon).", "r²SCAN single point, 6 runs (78 to 83 atoms): 8 to 17 s each on 16 vCPUs (Intel Xeon).", "HSE06 single point, 6 runs (78 to 83 atoms): 21 to 41 s each on 16 vCPUs (Intel Xeon)."]}